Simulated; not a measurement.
{"material": "P6/mmm HfB₂(11-20) on R-3m NaInS₂(10-14)", "family": "metals on semiconductors and insulators", "design": {"substrate": "NaInS2", "film": "HfB2", "fit": 1}, "method": "One abrupt interface between two stoichiometric slabs in vacuum, at 0 K, with the film strained to the substrate. Indices are on the axes of each space group's standard setting. Each crystal was relaxed beforehand in r²SCAN+rVV10 in VASP. The learned potential PET-MAD ranked its faces and endings, and with D3 chose the arrangement, and but for magnetic metals and some other magnets set the film's thinning and inner displacements and each slab's far face, which DFT holds as they are. r²SCAN+rVV10 in our DFT code (PAW, 480 eV, dipole correction) relaxed up to 6 Å on each side of the interface, and the same atoms of each slab alone, for up to three pairs of endings. The values are those of the pair with the highest work of separation less the cost of its two cuts, which is the potential's less what the bare slabs gain in DFT. Band edges are those of the unstrained bulk crystals in HSE06, plus any spin–orbit shift from r²SCAN in VASP, lined up by the atoms' potentials in each slab's middle, and followed to the interface along any field there.", "check_against_measurements": {"summary": "The barriers were compared with published measurements on 249 pairs, whatever face was measured and with a pair's two barriers related by its measured gap, and were 0.45 eV off for electrons and 0.53 for holes (root mean square), with the largest misses on wide gaps. Their differences between two substrates under one metal beat predicting none, though for electrons only narrowly without the gaps of over 5 eV, but those between two metals on one substrate didn't: they were 0.44 eV off against 0.38, though 70% of those measured at 0.2 eV or more had the right sign. The works were compared with those of 62 pairs, mostly from liquid drops on ceramics or glass and then raised by 28% (the median by which the solid metals' calculated surface energies exceed their liquids' measured surface tensions), and were 0.76 J/m² too high on average, most of all on nitrides, SiC and diamond, and their differences were worse than predicting none (1.04 against 0.54 J/m²). The dipole is unchecked. Where two metals' barriers were calculated to differ by 0.65 eV or more, the measured difference was typically a third of that, so a ranking of metals is the calculation's, and may not hold in real contacts. The 25 electron barriers that were calculated at 0.6 eV or less, with 1.5 eV or more for holes, were 0.5 eV too low on average. About a fifth of the library was added after this comparison: most of its magnets, ordered alloys and semimetals, every crystal of over 24 atoms, and those with Pr, Nd or a noble gas. Eleven electron barriers with those metals, seven of them Cr's, were then 0.77 eV off, or 0.43 without Cr on BN, which was 2.2 eV too low. Three more were stopped unfinished.", "properties": {"electron barrier": {"bar": "missed, with an error in a change of substrate of 0.63 eV, against a bar of 0.40 and 1.31 for predicting no change", "least_change_taken_as_resolved": "0.65 eV"}, "hole barrier": {"bar": "missed, with an error in a change of substrate of 0.80 eV, against a bar of 0.40 and 1.71 for predicting no change", "least_change_taken_as_resolved": "0.8 eV"}}, "failed": {"a barrier's change between two metals on one substrate": "an error of 0.44 eV, against a bar of 0.40 and 0.38 for predicting no change", "work of separation": "an error in a change of 1.04 J/m², against a bar of 0.45 and 0.54 for predicting no change"}}, "known_limit": "Against measurements of liquid metals on crystals with a gap, this method's works of separation did worse than predicting no change. They are those of ideal, clean faces, and can be many times the measured ones, above all on diamond, SiC and nitrides. Our DFT code often warns that a k-mesh, which is shifted off Γ, lacks the crystal's symmetry. For 107 bulk crystals with that warning, the HSE06 gaps were within 0.1 eV of VASP's. Its effect on the slabs is untested.", "warnings": ["Nothing tests how far the two crystals would react in time, or whether this interface could be grown. Other faces, endings or oxygen contents can give very different values."], "substrate": {"formula": "NaInS2", "space_group": "R-3m", "lattice_lengths_A": [3.808, 3.808, 19.697], "face": "(10-14)", "cells_in_the_ending": 1, "outer_planes_before_relaxing": "NaInS₂, NaInS₂ at 2.8 Å", "on_the_relaxed_bare_face": "each element's outermost atom lies at a depth of 0.0 Å for S, 0.2 Å for Na and 0.4 Å for In", "hse06_gap_eV": 2.8, "r2scan_rvv10_gap_without_spin_orbit_coupling_eV": 2.29, "spin_orbit_coupling_included": true, "bare_ionisation_energy_eV": 6.07, "bare_electron_affinity_eV": 3.27}, "film": {"formula": "HfB2", "space_group": "P6/mmm", "lattice_lengths_A": [3.133, 3.133, 3.475], "face": "(11-20)", "cells_in_the_ending": 1, "outer_planes_before_relaxing": "HfB₂, HfB₂ at 1.6 Å", "on_the_relaxed_bare_face": "each element's outermost atom lies at a depth of 0.0 Å for Hf and 0.1 Å for B", "note": "The lattice lengths are the unstrained crystal's, and the bare levels the strained film's.", "bare_work_function_eV": 4.36}, "fit": "5 cells of HfB₂(11-20) on 3 of NaInS₂(10-14), with [1-10-2] along [3-2-1-1], in 90.3 Å² and 204 atoms; the film is strained by −0.4% and −3.8% in the plane and +0.5% along its normal", "values": {"electron_barrier_eV": 0.32, "hole_barrier_eV": 2.49, "work_of_separation_J_per_m2": 1.62, "shortest_distance_across_A": 1.87, "interface_dipole_eV": 0.78}, "standard_errors": {}, "definitions": {"electron_barrier_eV": "The substrate's conduction edge less the Fermi level.", "hole_barrier_eV": "The Fermi level less the substrate's valence edge.", "work_of_separation_J_per_m2": "The energy to part the interface into two relaxed slabs, with the film still strained.", "shortest_distance_across_A": "The shortest distance between an atom of the substrate and one of the film.", "interface_dipole_eV": "How far joining raises the film's levels against the substrate's, from where a common vacuum level puts them."}, "search": ["the learned potential PET-MAD, with D3's dispersion, relaxed 32 placings, and has a work of separation of 1.76 J/m² for this one", "NaInS₂ ends, before relaxing and in one cell of its face, in NaInS₂, NaInS₂ at 2.8 Å", "HfB₂ ends, before relaxing and in one cell of its face, in HfB₂, HfB₂ at 1.6 Å"], "other_endings": [], "bonding": "shortest distance across 1.87 Å (B–S, the film's atom first); contacts within 1.17 times their covalent radii and 0.7 Å of both atoms' shortest: B–S 3.3 per nm² at 1.87–2.04 Å, B–In 3.3 per nm² at 2.36–2.62 Å, Hf–S 5.5 per nm² at 2.58–3.13 Å, B–Na 3.3 per nm² at 2.61–2.92 Å, Hf–In 4.4 per nm² at 3.02–3.16 Å, Hf–Na 3.3 per nm² at 3.06–3.30 Å", "structure": {"cell_A": [[3.808, 7.902, 0.0], [-7.615, 7.902, 0.0], [0.0, 0.0, 44.8]], "symbols": "S Na In S S Na In S S Na In S S Na In S S Na In S S Na In S S Na In S S Na In S S Na In S S Na In S S Na In S S Na In S S Na In S S Na In S S Na In S S Na In S S Na In S S Na In S S Na In S S Na In S S Na In S Hf B B Hf B B Hf B B Hf B B Hf B B Hf B B Hf B B Hf B B Hf B B Hf B B Hf B B Hf B B Hf B B Hf B B Hf B B Hf B B Hf B B Hf B B Hf B B Hf B B Hf B B Hf B B Hf B B Hf B B Hf B B Hf B B Hf B B Hf B B Hf B B Hf B B Hf B B Hf B B Hf B B Hf B B Hf B B Hf B B Hf B B Hf B B Hf B B Hf B B", "substrate_atoms": 84, "positions_from_the_learned_potential_A": [[-5.71, 6.94, 7.28], [-3.8, 4.76, 7.44], [0.0, 8.6, 7.72], [-1.91, 10.46, 7.58], [0.0, 8.74, 10.26], [-5.71, 6.6, 10.19], [-1.9, 10.59, 10.23], [-3.81, 4.49, 10.32], [-1.9, 10.59, 12.89], [0.0, 8.46, 12.99], [-3.81, 4.51, 12.99], [-5.71, 6.34, 13.09], [-3.81, 4.52, 15.63], [-1.9, 10.3, 15.73], [-5.71, 6.35, 15.73], [0.0, 8.18, 15.83], [-5.71, 6.36, 18.37], [-3.81, 4.23, 18.47], [0.0, 8.18, 18.47], [-1.9, 10.01, 18.57], [-0.01, 8.21, 21.09], [-5.61, 6.01, 21.1], [-1.93, 10.09, 21.2], [-3.73, 3.9, 21.58], [-2.09, 10.06, 23.84], [-3.68, 7.88, 24.15], [-4.22, 11.8, 23.95], [-1.59, 13.47, 24.71], [1.91, 6.94, 7.28], [-3.8, 12.67, 7.44], [-3.8, 8.6, 7.72], [-5.71, 10.46, 7.58], [-3.81, 8.74, 10.26], [1.9, 6.6, 10.19], [-5.71, 10.59, 10.23], [-3.81, 12.39, 10.32], [-5.71, 10.59, 12.89], [-3.81, 8.46, 12.99], [-3.81, 12.42, 12.99], [1.9, 6.34, 13.09], [-3.81, 12.42, 15.63], [-5.71, 10.3, 15.73], [1.9, 6.35, 15.73], [-3.81, 8.18, 15.83], [1.9, 6.36, 18.37], [-3.81, 12.13, 18.47], [-3.81, 8.18, 18.47], [-5.71, 10.01, 18.57], [-3.81, 8.23, 21.13], [1.81, 6.08, 21.11], [-5.73, 10.0, 21.12], [-3.89, 11.98, 21.4], [-5.71, 9.7, 23.78], [-3.43, 15.36, 23.77], [-0.12, 3.69, 24.24], [1.66, 6.51, 24.75], [-1.9, 6.94, 7.28], [0.0, 4.76, 7.44], [0.0, 0.69, 7.72], [-1.91, 2.56, 7.58], [0.0, 0.84, 10.26], [-1.9, 6.6, 10.19], [-1.9, 2.69, 10.23], [-0.0, 4.49, 10.32], [-1.9, 2.69, 12.89], [-0.0, 0.56, 12.99], [-0.0, 4.51, 12.99], [-1.9, 6.34, 13.09], [-0.0, 4.52, 15.63], [-1.9, 2.4, 15.73], [-1.9, 6.35, 15.73], [-0.0, 0.27, 15.83], [-1.9, 6.36, 18.37], [0.0, 4.23, 18.47], [-0.0, 0.28, 18.47], [-1.9, 2.11, 18.57], [0.02, 0.22, 21.09], [-1.89, 6.03, 21.28], [-1.85, 2.07, 21.15], [0.04, 3.89, 21.49], [2.1, 9.62, 23.84], [-0.25, 8.11, 23.68], [0.14, 11.23, 24.2], [-1.73, 5.8, 24.24], [-4.57, 7.63, 37.52], [-1.52, 13.14, 37.42], [-6.87, 8.44, 37.42], [-3.43, 5.26, 35.9], [-6.47, 7.63, 35.89], [-5.72, 6.05, 35.89], [-4.57, 7.63, 34.33], [-1.52, 13.16, 34.31], [-6.86, 8.42, 34.31], [-3.43, 5.26, 32.75], [-6.47, 7.63, 32.75], [-5.72, 6.05, 32.75], [-4.58, 7.63, 31.18], [-1.52, 13.16, 31.17], [-6.86, 8.42, 31.18], [-3.44, 5.26, 29.61], [-6.48, 7.63, 29.62], [-5.72, 6.05, 29.59], [-4.59, 7.64, 28.03], [-1.52, 13.16, 27.96], [-6.89, 8.43, 28.04], [-3.35, 5.31, 26.37], [-6.56, 7.67, 26.55], [-5.77, 6.17, 26.47], [0.76, 4.47, 37.52], [0.01, 2.08, 37.42], [-1.53, 5.28, 37.42], [-5.71, 10.0, 35.9], [-1.14, 4.47, 35.89], [-0.39, 2.89, 35.89], [0.76, 4.47, 34.33], [-0.0, 2.1, 34.31], [-1.53, 5.26, 34.31], [-5.71, 10.0, 32.75], [-1.14, 4.47, 32.75], [-0.39, 2.89, 32.75], [0.76, 4.47, 31.18], [-0.0, 2.1, 31.18], [-1.53, 5.26, 31.19], [-5.72, 10.0, 29.61], [-1.14, 4.48, 29.65], [-0.38, 2.89, 29.62], [0.77, 4.46, 28.06], [0.01, 2.09, 28.04], [-1.53, 5.28, 28.09], [-5.73, 9.97, 26.33], [-1.13, 4.42, 26.7], [-0.38, 2.95, 26.55], [-1.53, 9.21, 37.52], [-2.28, 6.82, 37.42], [-3.82, 10.02, 37.42], [-0.38, 6.84, 35.9], [-3.43, 9.21, 35.89], [-2.67, 7.63, 35.89], [-1.53, 9.21, 34.33], [-2.29, 6.84, 34.31], [-3.81, 10.0, 34.31], [-0.38, 6.84, 32.75], [-3.43, 9.21, 32.75], [-2.67, 7.63, 32.75], [-1.53, 9.21, 31.18], [-2.29, 6.84, 31.19], [-3.81, 10.0, 31.18], [-0.38, 6.84, 29.61], [-3.43, 9.21, 29.63], [-2.68, 7.63, 29.64], [-1.53, 9.22, 28.03], [-2.29, 6.84, 28.07], [-3.82, 10.0, 28.06], [-0.45, 6.79, 26.39], [-3.43, 9.18, 26.6], [-2.69, 7.69, 26.62], [-3.81, 13.95, 37.52], [-4.56, 11.56, 37.42], [1.51, 6.86, 37.42], [-2.67, 11.58, 35.9], [1.9, 6.05, 35.89], [-4.96, 12.37, 35.89], [-3.81, 13.95, 34.33], [-4.57, 11.58, 34.31], [1.52, 6.84, 34.31], [-2.67, 11.58, 32.75], [1.9, 6.05, 32.75], [-4.95, 12.37, 32.75], [-3.81, 13.95, 31.17], [-4.56, 11.58, 31.18], [1.52, 6.84, 31.17], [-2.66, 11.58, 29.59], [1.91, 6.05, 29.6], [-4.94, 12.37, 29.62], [-3.81, 13.95, 28.02], [-4.55, 11.55, 28.04], [1.51, 6.84, 27.99], [-2.64, 11.52, 26.34], [1.92, 5.93, 26.5], [-4.92, 12.34, 26.56], [-2.29, 2.89, 37.52], [0.77, 8.4, 37.42], [-0.77, 11.6, 37.42], [2.66, 8.42, 35.9], [-0.38, 10.79, 35.89], [0.38, 9.21, 35.89], [-2.29, 2.89, 34.33], [0.76, 8.42, 34.31], [-0.77, 11.58, 34.31], [2.66, 8.42, 32.75], [-0.38, 10.79, 32.75], [0.38, 9.21, 32.75], [-2.29, 2.89, 31.18], [0.76, 8.42, 31.18], [-0.77, 11.58, 31.18], [2.66, 8.42, 29.6], [-0.38, 10.79, 29.61], [0.38, 9.21, 29.63], [-2.28, 2.89, 28.05], [0.76, 8.4, 28.03], [-0.75, 11.61, 27.98], [2.58, 8.47, 26.31], [-0.3, 10.75, 26.53], [0.32, 9.2, 26.58]], "relaxed_positions_A": [[-5.71, 6.94, 7.28], [-3.8, 4.76, 7.44], [0.0, 8.6, 7.72], [-1.91, 10.46, 7.58], [0.0, 8.74, 10.26], [-5.71, 6.6, 10.19], [-1.9, 10.59, 10.23], [-3.81, 4.49, 10.32], [-1.9, 10.59, 12.89], [0.0, 8.46, 12.99], [-3.81, 4.51, 12.99], [-5.71, 6.34, 13.09], [-3.81, 4.52, 15.63], [-1.9, 10.3, 15.73], [-5.71, 6.35, 15.73], [0.0, 8.18, 15.83], [-5.71, 6.36, 18.37], [-3.81, 4.23, 18.47], [0.0, 8.18, 18.47], [-1.9, 10.01, 18.57], [-0.02, 8.18, 21.05], [-5.64, 6.01, 21.18], [-1.96, 10.1, 21.25], [-3.76, 3.92, 21.57], [-2.09, 9.94, 23.79], [-3.57, 7.7, 24.19], [-4.57, 11.86, 24.1], [-1.65, 13.48, 24.76], [1.91, 6.94, 7.28], [-3.8, 12.67, 7.44], [-3.8, 8.6, 7.72], [-5.71, 10.46, 7.58], [-3.81, 8.74, 10.26], [1.9, 6.6, 10.19], [-5.71, 10.59, 10.23], [-3.81, 12.39, 10.32], [-5.71, 10.59, 12.89], [-3.81, 8.46, 12.99], [-3.81, 12.42, 12.99], [1.9, 6.34, 13.09], [-3.81, 12.42, 15.63], [-5.71, 10.3, 15.73], [1.9, 6.35, 15.73], [-3.81, 8.18, 15.83], [1.9, 6.36, 18.37], [-3.81, 12.13, 18.47], [-3.81, 8.18, 18.47], [-5.71, 10.01, 18.57], [-3.77, 8.17, 21.06], [1.82, 6.05, 21.15], [-5.72, 9.95, 21.19], [-3.92, 11.95, 21.5], [-5.53, 9.35, 23.74], [-3.49, 15.34, 23.81], [0.16, 3.43, 24.18], [1.71, 6.66, 24.82], [-1.9, 6.94, 7.28], [0.0, 4.76, 7.44], [0.0, 0.69, 7.72], [-1.91, 2.56, 7.58], [0.0, 0.84, 10.26], [-1.9, 6.6, 10.19], [-1.9, 2.69, 10.23], [0.0, 4.49, 10.32], [-1.9, 2.69, 12.89], [0.0, 0.56, 12.99], [0.0, 4.51, 12.99], [-1.9, 6.34, 13.09], [0.0, 4.52, 15.63], [-1.9, 2.4, 15.73], [-1.9, 6.35, 15.73], [0.0, 0.27, 15.83], [-1.9, 6.36, 18.37], [0.0, 4.23, 18.47], [0.0, 0.28, 18.47], [-1.9, 2.11, 18.57], [-0.0, 0.2, 21.06], [-1.89, 5.97, 21.14], [-1.88, 2.09, 21.18], [0.02, 3.87, 21.38], [2.05, 9.69, 23.79], [-0.22, 8.04, 23.65], [0.03, 11.14, 24.31], [-1.49, 5.36, 24.76], [-4.57, 7.69, 37.6], [-1.52, 13.19, 37.5], [-6.87, 8.5, 37.51], [-3.43, 5.32, 35.98], [-6.48, 7.69, 35.98], [-5.72, 6.11, 35.98], [-4.57, 7.69, 34.42], [-1.53, 13.22, 34.39], [-6.86, 8.48, 34.39], [-3.43, 5.32, 32.83], [-6.48, 7.69, 32.83], [-5.72, 6.11, 32.83], [-4.58, 7.69, 31.27], [-1.53, 13.22, 31.24], [-6.86, 8.48, 31.26], [-3.44, 5.32, 29.68], [-6.49, 7.69, 29.69], [-5.72, 6.11, 29.65], [-4.6, 7.69, 28.09], [-1.55, 13.21, 28.03], [-6.89, 8.5, 28.12], [-3.44, 5.34, 26.49], [-6.56, 7.73, 26.62], [-5.79, 6.22, 26.53], [0.76, 4.53, 37.6], [0.0, 2.13, 37.5], [-1.54, 5.34, 37.51], [-5.72, 10.06, 35.98], [-1.14, 4.53, 35.98], [-0.39, 2.95, 35.98], [0.76, 4.53, 34.42], [-0.0, 2.16, 34.39], [-1.53, 5.32, 34.39], [-5.72, 10.06, 32.83], [-1.15, 4.53, 32.83], [-0.39, 2.95, 32.83], [0.76, 4.53, 31.26], [-0.0, 2.16, 31.25], [-1.53, 5.32, 31.25], [-5.72, 10.05, 29.7], [-1.15, 4.53, 29.67], [-0.38, 2.95, 29.68], [0.77, 4.52, 28.09], [0.01, 2.17, 28.1], [-1.52, 5.34, 28.07], [-5.73, 9.98, 26.37], [-1.12, 4.49, 26.57], [-0.36, 2.96, 26.6], [-1.53, 9.27, 37.6], [-2.28, 6.87, 37.5], [-3.82, 10.08, 37.51], [-0.38, 6.9, 35.98], [-3.43, 9.27, 35.98], [-2.67, 7.69, 35.98], [-1.53, 9.27, 34.42], [-2.29, 6.9, 34.39], [-3.81, 10.06, 34.39], [-0.39, 6.9, 32.83], [-3.43, 9.27, 32.83], [-2.67, 7.69, 32.83], [-1.53, 9.27, 31.27], [-2.29, 6.9, 31.26], [-3.81, 10.06, 31.26], [-0.39, 6.9, 29.69], [-3.43, 9.27, 29.7], [-2.67, 7.68, 29.7], [-1.53, 9.26, 28.1], [-2.3, 6.9, 28.12], [-3.83, 10.04, 28.12], [-0.41, 6.93, 26.5], [-3.43, 9.24, 26.65], [-2.69, 7.73, 26.64], [-3.81, 14.01, 37.6], [-4.56, 11.61, 37.5], [1.51, 6.92, 37.51], [-2.67, 11.64, 35.98], [1.9, 6.11, 35.98], [-4.96, 12.43, 35.98], [-3.81, 14.01, 34.42], [-4.57, 11.64, 34.39], [1.52, 6.9, 34.39], [-2.67, 11.64, 32.83], [1.9, 6.11, 32.83], [-4.96, 12.43, 32.83], [-3.81, 14.01, 31.26], [-4.57, 11.64, 31.26], [1.52, 6.9, 31.25], [-2.67, 11.63, 29.68], [1.9, 6.11, 29.66], [-4.95, 12.42, 29.68], [-3.81, 14.01, 28.1], [-4.55, 11.6, 28.09], [1.52, 6.9, 28.05], [-2.64, 11.56, 26.41], [1.94, 5.99, 26.56], [-4.9, 12.41, 26.63], [-2.29, 2.95, 37.6], [0.77, 8.45, 37.5], [-0.77, 11.66, 37.51], [2.66, 8.48, 35.98], [-0.38, 10.85, 35.98], [0.37, 9.27, 35.98], [-2.29, 2.95, 34.42], [0.76, 8.48, 34.39], [-0.77, 11.64, 34.39], [2.66, 8.48, 32.83], [-0.38, 10.85, 32.83], [0.37, 9.27, 32.83], [-2.29, 2.95, 31.26], [0.76, 8.48, 31.26], [-0.77, 11.64, 31.25], [2.66, 8.48, 29.7], [-0.39, 10.85, 29.68], [0.38, 9.26, 29.69], [-2.28, 2.95, 28.09], [0.77, 8.48, 28.11], [-0.76, 11.66, 28.07], [2.6, 8.53, 26.41], [-0.34, 10.8, 26.62], [0.34, 9.27, 26.64]], "largest_force_eV_per_A": 0.039}, "run_times": ["structure search with the learned potential PET-MAD and D3 (204 atoms): 379 s on 16 vCPUs (AMD EPYC).", "r²SCAN+rVV10 potentials and edges of a bulk crystal in our DFT code (4 atoms): 4 s on 16 vCPUs (AMD EPYC).", "HSE06 band edges of a bulk crystal in our DFT code (4 atoms): 7 s on 16 vCPUs (AMD EPYC).", "r²SCAN+rVV10 relaxation of a slab in our DFT code, 3 runs (84 to 204 atoms): 24 to 1,295 s each on 16 vCPUs (AMD EPYC, Intel Xeon).", "r²SCAN+rVV10 single point of a slab in our DFT code (204 atoms): 236 s on 60 vCPUs (AMD EPYC).", "r²SCAN+rVV10 single point of a slab in our DFT code, 2 runs (84 to 120 atoms): 44 to 223 s each on 16 vCPUs (AMD EPYC, Intel Xeon)."]}